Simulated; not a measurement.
{"material": "amorphous Si₄₉Ta₄₁Ti₁₀ oxide", "family": "silicate, aluminate and oxynitride glasses", "design": {"Al": 0, "Mg": 0, "Sr": 0, "La": 0, "Y": 0, "Sc": 0, "Ta": 41, "Ti": 10, "nitrogen": 0}, "nominal_atomic_percent": {"Si": 15.29, "Ta": 12.79, "Ti": 3.12, "O": 68.8}, "method": "One small cell of this glass, which a learned potential quenched from the melt. r²SCAN in the DFT code relaxed the atoms without spin, in a cell whose volume the potential had set, and HSE06 was run on the result. A gap lies between a cell's highest filled and lowest empty levels at Γ, so tail and defect states count. The formation energy is from the elements' crystals and O₂ and N₂ molecules, with no correction. The quench is many orders of magnitude faster than any real melt's, and the glass has no hydrogen or pores, so a deposited film may be denser or lighter. This composition may crystallise or unmix when it is really melted.", "check_against_measurements": "None of these values has been checked against measurements.", "atoms_in_the_cell": {"O": 53, "Si": 12, "Ta": 10, "Ti": 2}, "shows_crystalline_order": false, "formation_energy_ev_per_atom": -2.96, "r2scan_gap_ev": 4.072, "hse06_gap_ev": 5.23, "relaxation": {"converged": true, "steps": 9, "energy_change_ev": -0.209, "largest_force_left_ev_per_angstrom": 0.039}, "structure_from_the_learned_potential": {"cubic_cell_side_angstrom": 10.68, "positions_angstrom": {"O": [[3.538, 3.722, 8.025], [1.868, 5.559, 8.925], [9.374, 8.036, 8.67], [5.019, 3.053, 2.282], [1.318, 10.028, 5.103], [7.211, 1.712, 2.832], [3.817, 10.613, 6.235], [2.36, 2.733, 2.243], [10.09, 5.848, 9.887], [7.497, 10.16, 8.591], [5.44, 4.917, 6.662], [9.916, 10.267, 6.971], [10.431, 1.77, 1.823], [10.456, 0.255, 9.819], [2.287, 8.953, 7.389], [3.911, 8.951, 3.909], [6.055, 3.005, 8.372], [3.839, 1.355, 3.973], [1.954, 1.032, 8.554], [6.095, 0.379, 4.893], [8.828, 9.657, 0.687], [0.816, 2.949, 10.555], [9.095, 5.472, 4.622], [3.187, 8.078, 1.519], [9.624, 4.424, 2.079], [7.749, 7.163, 0.329], [3.792, 6.355, 3.416], [1.872, 7.317, 4.934], [1.382, 9.932, 1.075], [2.155, 5.123, 6.319], [4.901, 2.33, 6.191], [8.321, 6.867, 2.903], [8.689, 0.526, 4.732], [9.484, 8.186, 5.081], [3.558, 3.91, 4.325], [6.757, 1.295, 10.273], [4.987, 0.089, 8.68], [6.133, 9.508, 0.125], [0.88, 3.353, 7.807], [1.363, 5.227, 0.853], [4.427, 7.779, 6.378], [10.236, 9.922, 3.034], [3.117, 9.404, 9.918], [7.207, 4.354, 3.13], [7.377, 9.745, 2.974], [7.168, 3.476, 0.758], [9.128, 2.338, 8.976], [6.847, 7.101, 8.221], [7.106, 7.155, 5.327], [1.263, 7.629, 10.47], [1.097, 4.708, 3.45], [7.778, 4.828, 9.169], [5.672, 7.784, 2.23]], "Si": [[6.288, 10.605, 9.611], [4.955, 3.477, 7.303], [4.664, 0.998, 5.322], [3.684, 2.774, 3.174], [8.607, 5.162, 3.055], [2.25, 8.729, 0.409], [0.973, 6.052, 10.194], [8.53, 7.01, 4.564], [2.085, 4.434, 7.78], [6.631, 3.113, 2.236], [4.149, 7.797, 2.767], [7.322, 0.444, 3.837]], "Ta": [[5.91, 6.747, 6.715], [2.821, 8.819, 5.507], [2.412, 5.458, 4.46], [10.128, 9.949, 4.957], [7.183, 8.61, 1.414], [7.488, 3.004, 9.612], [3.151, 10.367, 8.285], [9.337, 9.848, 8.67], [10.356, 10.675, 1.304], [0.722, 3.641, 1.721]], "Ti": [[0.379, 2.118, 9.073], [8.429, 6.513, 9.465]]}}, "structure_relaxed_by_dft": {"cubic_cell_side_angstrom": 10.68, "positions_angstrom": {"O": [[3.534, 3.689, 8.044], [1.873, 5.546, 8.914], [9.411, 8.065, 8.714], [5.041, 3.057, 2.254], [1.303, 10.028, 5.075], [7.219, 1.733, 2.869], [3.803, 10.641, 6.242], [2.388, 2.754, 2.231], [10.071, 5.845, 9.884], [7.503, 10.152, 8.615], [5.418, 4.943, 6.7], [9.931, 10.278, 6.936], [10.432, 1.768, 1.795], [10.394, 0.227, 9.849], [2.249, 8.987, 7.398], [3.893, 8.929, 3.939], [6.067, 2.991, 8.37], [3.883, 1.364, 3.963], [1.933, 1.012, 8.562], [6.114, 0.397, 4.932], [8.823, 9.621, 0.769], [0.822, 2.904, 10.524], [9.093, 5.488, 4.61], [3.211, 8.081, 1.51], [9.652, 4.424, 2.093], [7.722, 7.144, 0.294], [3.754, 6.357, 3.396], [1.878, 7.314, 4.969], [1.366, 9.888, 1.077], [2.172, 5.082, 6.312], [4.902, 2.363, 6.179], [8.318, 6.874, 2.873], [8.708, 0.547, 4.733], [9.467, 8.176, 5.062], [3.58, 3.917, 4.284], [6.797, 1.304, 10.275], [4.981, 0.113, 8.725], [6.149, 9.515, 0.149], [0.881, 3.347, 7.801], [1.341, 5.156, 0.819], [4.397, 7.789, 6.414], [10.239, 9.937, 3.049], [3.089, 9.41, 9.909], [7.207, 4.373, 3.138], [7.353, 9.768, 2.986], [7.231, 3.48, 0.776], [9.131, 2.373, 8.996], [6.842, 7.165, 8.169], [7.072, 7.14, 5.264], [1.281, 7.579, 10.48], [1.122, 4.691, 3.444], [7.754, 4.863, 9.155], [5.674, 7.797, 2.251]], "Si": [[6.298, 10.623, 9.627], [4.962, 3.487, 7.318], [4.675, 1.009, 5.337], [3.724, 2.767, 3.16], [8.614, 5.162, 3.049], [2.255, 8.704, 0.404], [0.961, 6.021, 10.167], [8.502, 7.01, 4.533], [2.096, 4.415, 7.778], [6.656, 3.121, 2.243], [4.148, 7.802, 2.787], [7.325, 0.452, 3.858]], "Ta": [[5.896, 6.763, 6.689], [2.778, 8.82, 5.523], [2.433, 5.428, 4.462], [10.109, 9.939, 4.95], [7.189, 8.597, 1.418], [7.489, 3.032, 9.621], [3.149, 10.378, 8.288], [9.337, 9.865, 8.632], [10.356, 10.645, 1.299], [0.733, 3.598, 1.722]], "Ti": [[0.362, 2.131, 9.054], [8.414, 6.525, 9.443]]}}, "run_times": ["a learned potential's quench at 7 K/ps in LAMMPS, 4 melts to a run, 4 runs (397 to 401 atoms): 3,342 to 3,655 s each on 4 vCPUs (AMD EPYC).", "a learned potential's quench of 6 small cells in LAMMPS (80 atoms): 158 s on 4 vCPUs (AMD EPYC).", "r²SCAN relaxation, 6 runs (77 to 80 atoms): 64 to 141 s each on 16 vCPUs (Intel Xeon).", "r²SCAN single point, 6 runs (77 to 80 atoms): 7 to 19 s each on 16 vCPUs (Intel Xeon).", "HSE06 single point, 6 runs (77 to 80 atoms): 27 to 35 s each on 16 vCPUs (Intel Xeon)."]}